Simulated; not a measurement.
{"film": "amorphous In–Zn oxide (In:Zn = 1:5)", "defect": "one F in place of an O", "series": "F atoms in place of O in amorphous In–Zn oxide (In:Zn = 1:5), from site to site", "method": "Plane-wave PAW DFT in our DFT code, at the one k-point (¼, ¼, ¼) and at the film's own fixed lattice. r²SCAN found the structures, with the middle of a smooth cutoff at 330 eV in the searches and then at 540 eV. HSE06, DD-PBE0 and HISS are single points at those structures, at 510 eV. DD-PBE0 has 1/ε∞ = 0.253 of exact exchange, by the film's calculated ε∞, and HISS is a double range-separated hybrid. An even number of electrons was relaxed without spin, and then tested for a lower magnetic state in r²SCAN, but not in the hybrids. \"HSE06, relaxed\" is no single point, but has each structure converged again in HSE06. At each charge DFT relaxed starting structures about the site. Where a first round of those gave a form of the wanted sort, with an even number of electrons, a learned potential proposed more. The lowest form of that sort was taken, which needn't be the lowest in the cell. Where hops were searched, it then settled, step by step, into any lower minimum that it reaches with its charge kept, either over less than 0.2 eV or, if that minimum is no hop away, by a way no higher than its lowest hop. The film wasn't annealed about it. At +1 it's the ion F⁻ at the chosen O's site, or within 2.5 Å of it. At −1, r²SCAN searched for a form that traps two further electrons on metals, of which one lies within 4.2 Å of that site or of the ion. Where there is none, or the level (+1/−1) lies over the conduction edge, it's a shallow donor as far as this search shows, and any such trap is at most metastable. Its starts had the ion at or beside its site, so that form and level are for an ion that has had no time to diffuse away. Parting into a neutral vacancy and a distant ion is often lower, and is estimated apart, where both were calculated. That adds the vacancy's formation energy to that of the added ion that is its cell's lowest in r²SCAN, with no interaction or barrier. Charge 0 wasn't searched, since all three traps of one electron that we tested gave it to the band in a larger cell. A hop moves the defect by over 1.5 Å, or changes which anions are bonded to each other. It keeps its charge all the way, and in r²SCAN has a barrier back of at least 0.15 eV. Ways on which the charge leaves for a band weren't aimed at, and don't count. A move of under 2.5 Å counts only if the ion both loses a metal and gains one. Changing places with an O was hardly searched. A hop may only cross the void that it's in, and leaving that can take several times as much, so the lowest doesn't show how mobile it is. Its hops were aimed at places between the film's atoms. Most leave its own site vacant, though an O may move in. Those by way of a second vacancy, which may be far lower, weren't searched. A hop's barrier is r²SCAN's highest saddle over the start, with no zero-point energy or correction for images. Where it has several, those within 0.1 eV of that one were tested too, and some lower ones, as where its prefactor is large. Its rate adds the waiting time over any of them that lengthens the wait by a quarter or more in some method. An untested one may still be the slowest. A rate is along that one way, and counts no time in any minimum but the start. A hop's end may fall further. A single hop may be undone, so these aren't the activation energies of diffusion. Climbing-image nudged elastic bands (NEBs) ran towards the likeliest neighbouring minima. A saddle was sought at each hump, and any that converged was relaxed down both sides, until saddles, or NEBs with no hump, joined the two ends, or a few rounds had run. The lowest hops found are given, with each sort of end in turn. Rates are from harmonic transition-state theory with quantum modes and no thermal expansion, times Skodje and Truhlar's tunnelling factor for a parabolic barrier. A prefactor is one saddle's rate divided by exp(−barrier/kT), so it includes the zero-point energy, which the barrier leaves out. Every method's rate has r²SCAN's prefactor, in which any other mode within 15 cm⁻¹ of zero counts as 15. The modes are the whole cell's, at the lower cutoff. Structures and charges are r²SCAN's. A way that was still unjoined after a few rounds of NEBs was dropped, unless those put it under every joined hop, in which case more were run. In, Ga and Zn count as bonded to O, F or N within 2.65, 2.35 and 2.5 Å, and to Cl within 0.35 more. Two anions are bonded within 2.1 Å, or 2.3 with Cl. A metal's count of O leaves out an added O₂. Its bond to O is broken or made if it passes that length by 0.15 Å on both sides.", "film's_making": "The film is modelled by 6 cubic, periodic and stoichiometric cells of 150 atoms, with no surface and no hydrogen of their own. A learned potential cooled each from a melt, at 30 K/ps from 1,900 to 700 K, at no pressure. Most compositions were cooled more slowly, but those like this one then tend to crystallise. 2 more of this film's cells were dropped for beginning to crystallise. r²SCAN relaxed the cells to zero pressure, though a cube keeps a shear stress of about 1 GPa, and aged them: it put a vacancy (neutral, and +2) or a proton at each O, or a hydride beside each metal atom, relaxed, undid that and relaxed again, and kept any form that was over 0.04 eV lower with no O–O or metal–metal bond. A wider search can still find lower ones. A sputtered or ALD film isn't made so, and its structure may differ.", "known_errors": "At 14 sites of seven such defects in two compositions, r²SCAN's search was repeated with about twice the starts and paths. Two, of F and Cl in an O's place, found lower starts and hadn't ended. Of the others' 14 lowest barriers, eight stayed within 0.05 eV, and six fell, by 3 to 23%, so a lower hop is often missed. Converged again in cells four times as large, in r²SCAN at the lower cutoff, 13 barriers moved by 0.06 eV (root mean square; 4% of their mean), and one of them by about 20%. Another, which moves 26 atoms, didn't converge there. At the same structures, 94 r²SCAN barriers, none of them O₂'s, differed in VASP by 0.05 eV (root mean square; 4% of their mean), and the oxide ion's by 9%. Against the RPA at the same structures, 131 barriers of F, Cl, N₂ and the oxide ion differed by 8% in r²SCAN, 4% in HSE06, 5% in DD-PBE0 and 14% in HISS (root mean squares, over their mean of 1.3 eV). These defects' prefactors weren't tested, and nor was the harmonic approximation.", "lab_check": "We know of no measured barrier or rate that is surely this defect's, so these values are unchecked.", "cell": {"atoms": "In12 Zn60 O78", "side_Å": 12.22, "film's_density_g/cm³": 5.92}, "site": "cell 6, site 72 (In2Zn), an O that was chosen at random, apart from its cell's others", "charges": [{"charge": "+1", "start": {"it_is": "a fluoride ion", "its_anions": [{"atom": "F", "its_metals_(and_how_many_O_each_has)": "Zn at 2.03 Å (3 O), In at 2.19 Å (5 O), In at 2.48 Å (5 O)", "Bader_charge_e": -0.8}]}, "search": "18 relaxations at neighbouring places, 14 NEBs and 11 saddles, some of which may be the same", "hops": [{"hop": "F changes places with an O", "its_move_Å": 3.28, "its_metals": {"kept": "In", "lost": "InZn", "gained": "Zn3"}, "from_its_site_at_the_start_and_the_end_Å": [0.3, 3.2], "an_O_ends_within_1_Å_of_where_it_was": true, "saddles_on_the_way": 2, "film's_change": {"furthest_move": "F by 3.28 Å", "move_over_0.5_Å": "1 F, 1 O and 1 In", "bonds_broken": "2 Zn–O", "bonds_made": "1 In–O and 1 Zn–O"}, "saddle": {"its_unstable_mode_moves_most": "F", "its_anions": [{"atom": "F", "its_metals_(and_how_many_O_each_has)": "Zn at 2.07 Å (4 O), Zn at 2.16 Å (3 O), In at 2.34 Å (5 O), Zn at 2.36 Å (3 O)", "Bader_charge_e": -0.81}], "atoms_within_3.5_Å_of_the_moving_F_xyz": "F 0.00 0.00 0.00; Zn 0.26 1.71 -1.14; Zn -0.81 1.13 1.65; In 1.11 -1.63 -1.27; Zn -2.27 0.16 -0.66; O 0.20 -0.02 -2.37; O 1.04 -2.00 0.92; O -2.09 -0.28 1.27; Zn -0.99 -1.98 1.24; O 0.48 2.39 0.87; O -1.80 1.98 -1.03; O 0.56 0.41 2.88; In 2.03 -1.02 2.53; O -2.09 -2.69 -0.21", "imaginary_wavenumber_cm⁻¹": 93}, "end": {"it_is": "a fluoride ion", "its_anions": [{"atom": "F", "its_metals_(and_how_many_O_each_has)": "Zn at 2.05 Å (3 O), Zn at 2.15 Å (4 O), Zn at 2.40 Å (4 O), In at 2.53 Å (5 O)", "Bader_charge_e": -0.81}]}, "end_over_the_start_eV": {"r²SCAN": -0.47, "HSE06": -0.45, "DD-PBE0": -0.45, "HISS": -0.46, "HSE06, relaxed": -0.44}, "barrier_eV": {"r²SCAN": 1.57, "HSE06": 1.64, "DD-PBE0": 1.64, "HISS": 1.68, "HSE06, relaxed": 1.64}, "barrier's_range_across_methods": {"eV": 0.11, "percent_of_their_mean": 7}, "zero-point_change_eV": 0.02, "rates": {"100 °C": {"prefactor_THz": 2.2, "log10_of_the_rate_per_second": {"r²SCAN": -8.8, "HSE06": -9.8, "DD-PBE0": -9.7, "HISS": -10.3, "HSE06, relaxed": -9.8}, "range_in_decades": 1.5}, "250 °C": {"prefactor_THz": 2.5, "log10_of_the_rate_per_second": {"r²SCAN": -2.7, "HSE06": -3.4, "DD-PBE0": -3.4, "HISS": -3.8, "HSE06, relaxed": -3.4}, "range_in_decades": 1.1}, "400 °C": {"prefactor_THz": 2.6, "log10_of_the_rate_per_second": {"r²SCAN": 0.7, "HSE06": 0.1, "DD-PBE0": 0.2, "HISS": -0.1, "HSE06, relaxed": 0.1}, "range_in_decades": 0.8}}}], "barriers_of_the_other_hops_that_were_found,_in_r²SCAN_at_the_lower_cutoff_eV": [1.66, 1.88, 2.14, 2.17], "notes": ["r²SCAN's search also met a minimum 0.47 eV under the start, with the defect 3.3 Å away and 3 of the atoms moved by over 0.5 Å."]}], "note_on_the_runs": "A run of rough relaxations has up to four, with the time of all and the steps of the longest.", "run_times": ["rough r²SCAN relaxations of a search, in our DFT code, 5 runs (150 atoms): 357 to 2,113 s each on 4 vCPUs (AMD EPYC 9755, Intel Xeon).", "rough r²SCAN bands, with their saddles and descents, in our DFT code, 14 runs (150 atoms): 207 to 3,152 s each on 4 vCPUs (AMD EPYC, Intel Xeon).", "r²SCAN saddle search and single point, in our DFT code (150 atoms): 273 s on 8 vCPUs (AMD EPYC 9755).", "single points in HSE06, DD-PBE0, HISS, with the search for lower states, in our DFT code, 2 runs (150 atoms): 34 to 43 s each on one H100.", "HSE06 saddle search and single point, in our DFT code (150 atoms): 25 s on one H100.", "r²SCAN relaxation and single point, in our DFT code (150 atoms): 155 s on 8 vCPUs (AMD EPYC 9755).", "HSE06 relaxation and single point, in our DFT code (150 atoms): 22 s on one H100.", "the whole cell's rough r²SCAN force constants, by finite differences, in our DFT code, 2 runs (150 atoms): 144 to 166 s each on one H100."]}